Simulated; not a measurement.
{"formula": "Zr3NiAl2C", "space_group": "Fd-3m", "property": "Bader charges", "method": {"name": "r²SCAN, with Bader's analysis of the density", "program": "our DFT code", "known_error": "In our tests on over 100 crystals, our DFT code's and VASP's mean charges of an element differed by 0.01 e in the median, and by about 0.3 e at most, in perchlorates, where our DFT code's match a calculation with all the electrons."}, "notes": ["A Bader charge is not an oxidation state: in a salt it's usually smaller, and in an alloy it also counts how the atoms share the space.", "Our own script averages the atoms' charges, and gives any maximum of the density on a bond between two like atoms of a non-metal or metalloid to those atoms.", "Electrons between the atoms, as in an electride, count as an atom's unless the density has a maximum there."], "values": {"mean_charges_e": {"Zr": 1.45, "Ni": -2.39, "Al": 0.16, "C": -2.27}, "mean_basin_volumes_Å3": {"Zr": 14.8, "Ni": 22.9, "Al": 14.6, "C": 14.8}}, "structure": {"origin_choice": 2, "cell": {"a": 12.118}, "sites": [["Zr", "48f", 0.4312, 0.125, 0.125], ["Ni", "16c", 0, 0, 0], ["Al", "32e", 0.2035, 0.2035, 0.2035], ["C", "16d", 0.5, 0.5, 0.5]], "relaxed_in": "r²SCAN", "starting_structure": "a guess, made by putting other elements into another crystal's structure, and relaxing or resizing it with learned potentials"}, "ground_state": {"method": "r²SCAN", "program": "our DFT code", "energy_above_hull_meV_per_atom": 0, "magnetic_order": "none"}, "run_times": {"this_property": ["Our DFT code, r²SCAN single point with Bader charges (28 atoms, 6×6×6 k-mesh): 26 s on 16 vCPUs (Intel Xeon)."]}}